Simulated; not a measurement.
{"series": "Wet etching by HO₂⁻, as an oxidant, with 3 further water molecules: Si–H, with H or OH on the centre", "what_changes": "the number of OH groups on the centre", "about": "These values are gathered from the members' own records, and the series may have further members that aren't given here. A pair of members is compared in the methods that have both. The methods disagree on it if two put it in opposite orders, each by more than any stated margin, and it's otherwise too close to tell if one is within that margin. Signs are counted likewise. A percentage is null where the mean size is within the margin. Agreement between methods doesn't show that they're right.", "quantities": [{"quantity": "the free-energy barrier at 25 °C, in kJ/mol, as the largest rise from the separate reactants, their complex or an intermediate", "methods_and_checks": ["Each cluster is a free molecule, whose name gives the bond that breaks after a dash, or as atoms 1 and 2 of its SMILES, and one step's rate isn't a film's etch rate. The functionals' values are def2-TZVPD single points by PySCF 2.15.1, in SMD water unless another continuum is named, on B3LYP-D4's structures, which a learned potential proposed, and with B3LYP-D4's vibrations. Any CCSD(T) is Psi4 1.11's DLPNO, with MP2's correction to the basis limit and ωB97M-V's solvation. The separate reactants are the cluster alone, and the etchant with its waters, each at 1 mol/L but for water, which is pure. Every method's barrier is along the path whose top is the lowest found by ωB97M-V, though it may start from a minimum beside that path, and every method's highest free energy is on that same path, which needn't be the lowest by the other methods. These calculations missed their check against measurements. ωB97M-V's barriers are 13 kJ/mol (17%) off on average for molecules in water, and order 49 of 53 clearly different pairs rightly, but its differences are about as far off as the measured ones are large. Against films' etch rates it's 27 kJ/mol (30%) off for Si, Ge and their compounds, and 44 (54%) too low for metals' oxides. It orders only 24 of 35 clear pairs of films rightly, and wrongly makes nitride faster than silica in dilute HF, and Ge slower than Si in H₂O₂.", "In our oxidations by peroxides, ωB97M-V is on average 14 kJ/mol (about 12% of the barrier) above CCSD(T) at 100 highest saddles whose O–O is over 1.7 Å, by up to 49, but on average level with it at 292 shorter ones. So a barrier with a long O–O is probably too high, and its choice between two mechanisms with unlike O–O lengths is unreliable.", "The products' complex is the lowest oxidised form that was found, which may lie further steps beyond the last saddle."], "members": [{"member": "SiH₃–H", "note": "Oxidation in several steps.", "ωB97M-V": 95.7, "PBE0-D3(BJ)": 79.9, "r²SCAN-D4": 48.9, "LC-ωPBE-D3(BJ)": 118.3, "CCSD(T)": 83.9, "ωB97M-V in C-PCM": 88.5}, {"member": "SiH₂(OH)–H", "note": "Oxidation in several steps.", "ωB97M-V": 69.1, "PBE0-D3(BJ)": 52.7, "r²SCAN-D4": 30.9, "LC-ωPBE-D3(BJ)": 92.0, "CCSD(T)": 57.2, "ωB97M-V in C-PCM": 61.8}, {"member": "SiH(OH)₂–H", "note": "Oxidation in several steps.", "ωB97M-V": 67.2, "PBE0-D3(BJ)": 54.7, "r²SCAN-D4": 34.0, "LC-ωPBE-D3(BJ)": 91.6, "CCSD(T)": 54.0, "ωB97M-V in C-PCM": 62.8}, {"member": "Si(OH)₃–H", "note": "Oxidation in several steps.", "ωB97M-V": 69.1, "PBE0-D3(BJ)": 54.4, "r²SCAN-D4": 29.4, "LC-ωPBE-D3(BJ)": 93.9, "CCSD(T)": 54.6, "ωB97M-V in C-PCM": 62.7}], "agreement": {"margin": 4.0, "all methods": {"on_each_member's_sign": {"agree": 4, "disagree": 0}, "on_each_pair's_order": {"agree": 3, "disagree": 0, "too_close_to_tell": 3}}, "PBE0-D3(BJ) against ωB97M-V": {"on_each_member's_sign": {"agree": 4, "disagree": 0}, "on_each_pair's_order": {"agree": 3, "disagree": 0, "too_close_to_tell": 3}, "mean_difference": -14.8, "mean_absolute_difference_as_percent_of_the_mean_size": 19.7, "mean_absolute_difference_in_changes_between_members_as_percent_of_their_mean_size": 15.0}, "r²SCAN-D4 against ωB97M-V": {"on_each_member's_sign": {"agree": 4, "disagree": 0}, "on_each_pair's_order": {"agree": 3, "disagree": 0, "too_close_to_tell": 3}, "mean_difference": -39.5, "mean_absolute_difference_as_percent_of_the_mean_size": 52.4, "mean_absolute_difference_in_changes_between_members_as_percent_of_their_mean_size": 49.5}, "LC-ωPBE-D3(BJ) against ωB97M-V": {"on_each_member's_sign": {"agree": 4, "disagree": 0}, "on_each_pair's_order": {"agree": 3, "disagree": 0, "too_close_to_tell": 3}, "mean_difference": 23.7, "mean_absolute_difference_as_percent_of_the_mean_size": 31.5, "mean_absolute_difference_in_changes_between_members_as_percent_of_their_mean_size": 9.5}, "CCSD(T) against ωB97M-V": {"on_each_member's_sign": {"agree": 4, "disagree": 0}, "on_each_pair's_order": {"agree": 3, "disagree": 0, "too_close_to_tell": 3}, "mean_difference": -12.8, "mean_absolute_difference_as_percent_of_the_mean_size": 17.1, "mean_absolute_difference_in_changes_between_members_as_percent_of_their_mean_size": 11.0}, "ωB97M-V in C-PCM against ωB97M-V": {"on_each_member's_sign": {"agree": 4, "disagree": 0}, "on_each_pair's_order": {"agree": 3, "disagree": 0, "too_close_to_tell": 3}, "mean_difference": -6.32, "mean_absolute_difference_as_percent_of_the_mean_size": 8.4, "mean_absolute_difference_in_changes_between_members_as_percent_of_their_mean_size": 11.1}}}, {"quantity": "the path's highest free energy above the separate reactants at 25 °C, in kJ/mol", "methods_and_checks": ["Each cluster is a free molecule, whose name gives the bond that breaks after a dash, or as atoms 1 and 2 of its SMILES, and one step's rate isn't a film's etch rate. The functionals' values are def2-TZVPD single points by PySCF 2.15.1, in SMD water unless another continuum is named, on B3LYP-D4's structures, which a learned potential proposed, and with B3LYP-D4's vibrations. Any CCSD(T) is Psi4 1.11's DLPNO, with MP2's correction to the basis limit and ωB97M-V's solvation. The separate reactants are the cluster alone, and the etchant with its waters, each at 1 mol/L but for water, which is pure. Every method's barrier is along the path whose top is the lowest found by ωB97M-V, though it may start from a minimum beside that path, and every method's highest free energy is on that same path, which needn't be the lowest by the other methods. These calculations missed their check against measurements. ωB97M-V's barriers are 13 kJ/mol (17%) off on average for molecules in water, and order 49 of 53 clearly different pairs rightly, but its differences are about as far off as the measured ones are large. Against films' etch rates it's 27 kJ/mol (30%) off for Si, Ge and their compounds, and 44 (54%) too low for metals' oxides. It orders only 24 of 35 clear pairs of films rightly, and wrongly makes nitride faster than silica in dilute HF, and Ge slower than Si in H₂O₂.", "In our oxidations by peroxides, ωB97M-V is on average 14 kJ/mol (about 12% of the barrier) above CCSD(T) at 100 highest saddles whose O–O is over 1.7 Å, by up to 49, but on average level with it at 292 shorter ones. So a barrier with a long O–O is probably too high, and its choice between two mechanisms with unlike O–O lengths is unreliable.", "The products' complex is the lowest oxidised form that was found, which may lie further steps beyond the last saddle."], "members": [{"member": "SiH₃–H", "ωB97M-V": 95.7, "PBE0-D3(BJ)": 79.9, "r²SCAN-D4": 48.9, "LC-ωPBE-D3(BJ)": 118.3, "CCSD(T)": 83.9, "ωB97M-V in C-PCM": 88.5}, {"member": "SiH₂(OH)–H", "ωB97M-V": 69.1, "PBE0-D3(BJ)": 52.7, "r²SCAN-D4": 28.3, "LC-ωPBE-D3(BJ)": 92.0, "CCSD(T)": 57.2, "ωB97M-V in C-PCM": 59.3}, {"member": "SiH(OH)₂–H", "ωB97M-V": 67.2, "PBE0-D3(BJ)": 51.1, "r²SCAN-D4": 27.6, "LC-ωPBE-D3(BJ)": 91.6, "CCSD(T)": 54.0, "ωB97M-V in C-PCM": 56.4}, {"member": "Si(OH)₃–H", "ωB97M-V": 69.1, "PBE0-D3(BJ)": 52.1, "r²SCAN-D4": 23.8, "LC-ωPBE-D3(BJ)": 93.9, "CCSD(T)": 54.6, "ωB97M-V in C-PCM": 59.3}], "agreement": {"margin": 4.0, "all methods": {"on_each_member's_sign": {"agree": 4, "disagree": 0}, "on_each_pair's_order": {"agree": 3, "disagree": 0, "too_close_to_tell": 3}}, "PBE0-D3(BJ) against ωB97M-V": {"on_each_member's_sign": {"agree": 4, "disagree": 0}, "on_each_pair's_order": {"agree": 3, "disagree": 0, "too_close_to_tell": 3}, "mean_difference": -16.3, "mean_absolute_difference_as_percent_of_the_mean_size": 21.7, "mean_absolute_difference_in_changes_between_members_as_percent_of_their_mean_size": 4.6}, "r²SCAN-D4 against ωB97M-V": {"on_each_member's_sign": {"agree": 4, "disagree": 0}, "on_each_pair's_order": {"agree": 3, "disagree": 0, "too_close_to_tell": 3}, "mean_difference": -43.1, "mean_absolute_difference_as_percent_of_the_mean_size": 57.3, "mean_absolute_difference_in_changes_between_members_as_percent_of_their_mean_size": 30.5}, "LC-ωPBE-D3(BJ) against ωB97M-V": {"on_each_member's_sign": {"agree": 4, "disagree": 0}, "on_each_pair's_order": {"agree": 3, "disagree": 0, "too_close_to_tell": 3}, "mean_difference": 23.7, "mean_absolute_difference_as_percent_of_the_mean_size": 31.5, "mean_absolute_difference_in_changes_between_members_as_percent_of_their_mean_size": 9.5}, "CCSD(T) against ωB97M-V": {"on_each_member's_sign": {"agree": 4, "disagree": 0}, "on_each_pair's_order": {"agree": 3, "disagree": 0, "too_close_to_tell": 3}, "mean_difference": -12.8, "mean_absolute_difference_as_percent_of_the_mean_size": 17.1, "mean_absolute_difference_in_changes_between_members_as_percent_of_their_mean_size": 11.0}, "ωB97M-V in C-PCM against ωB97M-V": {"on_each_member's_sign": {"agree": 4, "disagree": 0}, "on_each_pair's_order": {"agree": 3, "disagree": 0, "too_close_to_tell": 3}, "mean_difference": -9.4, "mean_absolute_difference_as_percent_of_the_mean_size": 12.5, "mean_absolute_difference_in_changes_between_members_as_percent_of_their_mean_size": 12.6}}}]}